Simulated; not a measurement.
{"title": "Ordered monolayers of R–COOH (R = octadecyl) on bare Cu(110)", "method": "Plane-wave PAW DFT in VASP 6.6.1, at 0 K with no vibrations. rev-vdW-DF2 relaxed the structures, and r²SCAN+rVV10, optB88-vdW and BEEF-vdW are single points on those. The three vdW-DFs use VASP's recommended PAW datasets at 500 eV, and r²SCAN+rVV10 harder ones at 600 eV. The single points have real-space projectors, a dipole correction and on a metal a finer mesh of k-points than the relaxations. Smearing is Gaussian, of 0.15 eV on a metal and otherwise 0.03, and energies are extrapolated to none. At each density, rigid molecules with extended chains were packed from random starts, the learned potential PET-MAD-S with D3 relaxed and varied the best of those, and DFT relaxed the lowest few. The free molecule is the lowest of up to four conformers, with its chain extended.", "known_errors": "This kind of calculation missed our marks against measured monolayers, each of which was compared at its measured density, or else at the one with the lowest energy per molecule. For 33 layers the change of work function was off by 0.5 to 0.6 eV (69 to 87%, by the functional), mostly too negative, which is about as poor as guessing one value. Only 8 of those were measured from a clean face, and there rev-vdW-DF2 was off by 0.4 eV (56%). The tilts of 22 were off by 23° (109%), mostly too large. The thicknesses of 13 were off by 18%, and the densities of 18 by 19%, both mostly too small. The energies are unchecked. A second, harder search of 55 random layers found a packing over 0.1 eV lower for 3 of them, by up to 0.3 eV (16%). It moved their changes of work function, which depend strongly on the packing, by about 0.14 eV (12%) on average, and by up to 1.6 eV. Finer k-points moved 16 layers' energies by at most 0.02 eV (0.3% on average). The layer is a perfect crystal with at most three molecules in its cell, on a flat face. So small a cell can space the heads unevenly, which overstates a layer's crowding. A real layer has disordered chains, domains and pinholes, and may rebuild the face, as thiolates do on Cu, Ag and Au by binding adatoms. The search started from the stated form of the head, with acidic protons free to move, so another form may be lower. No barrier to forming the layer, or to its falling apart, was calculated. The energies leave out the entropy that a gas loses on binding, and any solvent, so they don't by themselves say which density forms. ", "face": {"name": "bare Cu(110)", "made": "The slab was cut from the bulk crystal, with 6 atomic layers. The lowest 2 are held at the bulk's places. It keeps the lattice constants of r²SCAN+rVV10, and was relaxed again in each layer's own cell.", "known_error": "This slab is thin: in single points with six more planes, two layers bound about 0.05 eV (2 to 5%) more weakly, and their changes of work function were up to 0.1 eV more negative, which is a third of the smaller."}, "molecule": {"formula": "C₁₉H₃₈O₂", "smiles": "OC(=O)CCCCCCCCCCCCCCCCCC", "R": "octadecyl"}, "equation": "R–COOH → RCOO* + ½ H₂", "notation": "* marks what is on the face, and a negative energy is downhill from the clean face and the gas. A tilt is from the face's normal, and the thickness runs from the clean face's highest atom to each molecule's highest, both other than H, and is averaged over the cell's molecules. The change of work function is that of the vacuum level over the face, against that under the slab.", "layers": [{"molecules_per_nm²": 5.58, "area_per_molecule_Å²": 17.9, "molecules_in_the_cell": 1, "k_points": "10×10", "energy_of_the_equation_per_molecule_eV": {"rev-vdW-DF2": -2.52, "r²SCAN+rVV10": -2.83, "optB88-vdW": -3.27, "BEEF-vdW": -1.81}, "energy_per_area_in_rev-vdW-DF2_eV_per_nm²": -14.1, "change_of_work_function_eV": {"rev-vdW-DF2": -0.13, "r²SCAN+rVV10": -0.07, "optB88-vdW": -0.12, "BEEF-vdW": 0.08}, "work_function_of_the_clean_slab_eV": {"rev-vdW-DF2": 4.72, "r²SCAN+rVV10": 4.55, "optB88-vdW": 4.77, "BEEF-vdW": 4.65}, "tilt_of_each_tail_degrees": [19], "thickness_Å": 24.1, "gauche_bonds_within_the_cell's_tails": 0, "each_molecule's_bonds_to_the_face_Å": ["O–Cu 1.93, O–Cu 1.94"], "packings_relaxed_with_the_potential": 68, "DFT's_other_packings_above_it_eV_per_molecule": [0.01, 0.06]}, {"molecules_per_nm²": 4.46, "area_per_molecule_Å²": 22.4, "molecules_in_the_cell": 2, "k_points": "4×10", "energy_of_the_equation_per_molecule_eV": {"rev-vdW-DF2": -2.64, "r²SCAN+rVV10": -2.9, "optB88-vdW": -3.36, "BEEF-vdW": -2.18}, "energy_per_area_in_rev-vdW-DF2_eV_per_nm²": -11.8, "change_of_work_function_eV": {"rev-vdW-DF2": -0.35, "r²SCAN+rVV10": -0.3, "optB88-vdW": -0.32, "BEEF-vdW": -0.16}, "work_function_of_the_clean_slab_eV": {"rev-vdW-DF2": 4.72, "r²SCAN+rVV10": 4.55, "optB88-vdW": 4.74, "BEEF-vdW": 4.65}, "tilt_of_each_tail_degrees": [38, 38], "thickness_Å": 20.7, "gauche_bonds_within_the_cell's_tails": 0, "each_molecule's_bonds_to_the_face_Å": ["O–Cu 1.94, O–Cu 1.95", "O–Cu 1.93, O–Cu 1.94"], "packings_relaxed_with_the_potential": 80, "DFT's_other_packings_above_it_eV_per_molecule": [0.01, 0.12]}, {"molecules_per_nm²": 3.72, "area_per_molecule_Å²": 26.9, "molecules_in_the_cell": 1, "k_points": "7×9", "energy_of_the_equation_per_molecule_eV": {"rev-vdW-DF2": -2.59, "r²SCAN+rVV10": -2.84, "optB88-vdW": -3.27, "BEEF-vdW": -2.23}, "energy_per_area_in_rev-vdW-DF2_eV_per_nm²": -9.6, "change_of_work_function_eV": {"rev-vdW-DF2": -0.31, "r²SCAN+rVV10": -0.28, "optB88-vdW": -0.28, "BEEF-vdW": -0.14}, "work_function_of_the_clean_slab_eV": {"rev-vdW-DF2": 4.73, "r²SCAN+rVV10": 4.55, "optB88-vdW": 4.76, "BEEF-vdW": 4.66}, "tilt_of_each_tail_degrees": [48], "thickness_Å": 18.1, "gauche_bonds_within_the_cell's_tails": 0, "each_molecule's_bonds_to_the_face_Å": ["O–Cu 1.94, O–Cu 1.94"], "packings_relaxed_with_the_potential": 80, "DFT's_other_packings_above_it_eV_per_molecule": [0.08, 0.08]}], "between_the_densities": {"molecules_per_nm²_with_the_lowest_energy_per_molecule": {"rev-vdW-DF2": 4.46, "r²SCAN+rVV10": 4.46, "optB88-vdW": 4.46, "BEEF-vdW": 3.72}, "one_density_is_within_0.05_eV_of_the_lowest_in_every_method": false, "energy_of_each_added_molecule_eV": {"from 3.72 to 4.46 per nm²": {"rev-vdW-DF2": -2.9, "r²SCAN+rVV10": -3.2, "optB88-vdW": -3.8, "BEEF-vdW": -1.9}, "from 4.46 to 5.58 per nm²": {"rev-vdW-DF2": -2.0, "r²SCAN+rVV10": -2.5, "optB88-vdW": -2.9, "BEEF-vdW": -0.3}}, "note": "An added molecule's energy is a small difference between two layers, which magnifies their errors several times."}, "structure_of_one_layer": {"molecules_per_nm²": 4.46, "cell_Å": [[-7.552, 7.121, 0.0], [-2.518, -3.56, 0.0], [0.0, 0.0, 48.0]], "atoms_Å": ["Cu -6.29 5.34 1.00 held", "Cu -7.55 3.56 2.26 held", "Cu -6.29 5.34 3.55", "Cu -7.55 3.56 4.87", "Cu -6.29 5.35 6.13", "Cu -2.56 0.00 7.34", "Cu -3.78 1.78 1.00 held", "Cu -5.04 0.00 2.26 held", "Cu -3.78 1.78 3.53", "Cu -5.03 0.01 4.79", "Cu -3.78 1.79 6.09", "Cu -7.54 3.57 7.41", "Cu -6.29 1.78 1.00 held", "Cu -5.04 3.56 2.26 held", "Cu -6.30 1.79 3.54", "Cu -5.04 3.58 4.85", "Cu -6.29 1.80 6.11", "Cu -0.01 -0.01 7.35", "Cu -3.78 -1.78 1.00 held", "Cu -2.52 0.00 2.26 held", "Cu -3.77 -1.79 3.54", "Cu -2.51 -0.01 4.84", "Cu -3.78 -1.79 6.09", "Cu -4.99 3.56 7.37", "Cu -1.26 -1.78 1.00 held", "Cu 0.00 0.00 2.26 held", "Cu -1.26 -1.79 3.54", "Cu 0.00 -0.01 4.85", "Cu -1.26 -1.79 6.12", "Cu -5.03 0.00 7.25", "O -7.55 -0.01 9.31", "C -8.68 -0.02 9.91", "O -9.82 -0.04 9.34", "C -8.66 0.01 11.42", "C -9.39 1.23 12.00", "C -9.23 1.35 13.52", "C -9.89 2.59 14.11", "C -9.67 2.77 15.61", "C -10.31 4.05 16.15", "C -10.06 4.29 17.64", "C -10.69 5.58 18.16", "C -10.44 5.83 19.65", "C -11.07 7.13 20.17", "C -10.81 7.37 21.66", "C -11.43 8.66 22.19", "C -11.17 8.90 23.67", "C -11.80 10.19 24.21", "C -11.52 10.41 25.70", "C -12.16 11.68 26.26", "C -11.87 11.90 27.75", "C -12.53 13.15 28.31", "H -7.61 -0.00 11.75", "H -9.14 -0.92 11.79", "H -10.46 1.18 11.72", "H -9.00 2.14 11.51", "H -8.15 1.37 13.76", "H -9.63 0.44 14.01", "H -9.51 3.49 13.58", "H -10.98 2.56 13.91", "H -8.58 2.80 15.82", "H -10.06 1.90 16.16", "H -11.40 4.02 15.96", "H -9.93 4.92 15.58", "H -10.45 3.43 18.23", "H -8.97 4.31 17.84", "H -10.31 6.44 17.58", "H -11.78 5.56 17.98", "H -10.83 4.98 20.24", "H -9.35 5.86 19.84", "H -12.16 7.11 19.99", "H -10.68 7.99 19.58", "H -11.19 6.51 22.24", "H -9.72 7.39 21.84", "H -12.53 8.64 22.01", "H -11.05 9.52 21.60", "H -11.54 8.04 24.25", "H -10.07 8.93 23.85", "H -12.89 10.16 24.04", "H -11.42 11.05 23.63", "H -11.88 9.53 26.27", "H -10.42 10.45 25.86", "H -11.80 12.56 25.69", "H -13.25 11.64 26.10", "H -12.20 11.01 28.32", "H -10.77 11.96 27.90", "H -12.29 13.30 29.37", "H -13.63 13.09 28.22", "H -12.21 14.05 27.76", "O -2.74 -3.29 9.25", "C -3.87 -3.18 9.83", "O -5.01 -3.32 9.27", "C -3.85 -2.84 11.30", "C -4.54 -1.51 11.62", "C -4.36 -1.19 13.10", "C -4.97 0.13 13.56", "C -4.72 0.40 15.04", "C -5.33 1.70 15.55", "C -5.06 1.93 17.04", "C -5.67 3.23 17.57", "C -5.41 3.45 19.06", "C -6.04 4.74 19.60", "C -5.78 4.96 21.09", "C -6.41 6.25 21.62", "C -6.15 6.48 23.11", "C -6.78 7.76 23.65", "C -6.51 7.99 25.13", "C -7.15 9.26 25.69", "C -6.86 9.49 27.17", "C -7.53 10.75 27.72", "H -2.80 -2.82 11.62", "H -4.35 -3.66 11.84", "H -5.61 -1.57 11.35", "H -4.10 -0.71 11.00", "H -3.28 -1.18 13.34", "H -4.79 -2.01 13.71", "H -4.56 0.96 12.95", "H -6.06 0.12 13.37", "H -3.63 0.40 15.23", "H -5.12 -0.45 15.63", "H -6.42 1.69 15.37", "H -4.93 2.55 14.97", "H -5.45 1.08 17.62", "H -3.97 1.95 17.22", "H -5.28 4.09 17.00", "H -6.77 3.21 17.39", "H -5.80 2.59 19.64", "H -4.32 3.47 19.25", "H -7.13 4.72 19.41", "H -5.65 5.60 19.02", "H -6.16 4.10 21.66", "H -4.69 4.99 21.27", "H -7.50 6.22 21.44", "H -6.03 7.11 21.04", "H -6.52 5.61 23.69", "H -5.05 6.50 23.29", "H -7.87 7.73 23.48", "H -6.41 8.63 23.07", "H -6.86 7.11 25.71", "H -5.41 8.03 25.30", "H -6.80 10.13 25.11", "H -8.24 9.21 25.53", "H -7.19 8.61 27.75", "H -5.77 9.55 27.32", "H -7.28 10.92 28.78", "H -8.63 10.68 27.64", "H -7.21 11.64 27.15"]}, "run_times": ["rev-vdW-DF2 relaxation of a molecule in VASP, with the learned potential PET-MAD-S choosing the steps, 2 runs (59 atoms): 527 to 528 s each on 32 vCPUs (AMD EPYC).", "single points of a molecule in VASP, in rev-vdW-DF2, optB88-vdW, BEEF-vdW (59 atoms): 360 s on 32 vCPUs (Intel Xeon).", "single points of a molecule in VASP, in r²SCAN+rVV10 (59 atoms): 431 s on 32 vCPUs (AMD EPYC).", "rev-vdW-DF2 relaxation of a molecule in VASP, with the learned potential PET-MAD-S choosing the steps (2 atoms): 160 s on 8 vCPUs (AMD EPYC).", "single points of a molecule in VASP, in rev-vdW-DF2, optB88-vdW, BEEF-vdW (2 atoms): 206 s on 8 vCPUs (AMD EPYC).", "single points of a molecule in VASP, in r²SCAN+rVV10 (2 atoms): 183 s on 8 vCPUs (AMD EPYC).", "search over packings with the learned potential PET-MAD-S and D3, 2 runs (70 to 76 atoms): 391 to 788 s each on 16 vCPUs (AMD EPYC).", "rev-vdW-DF2 relaxation in VASP, with the learned potential PET-MAD-S choosing the steps, 9 runs (70 to 146 atoms): 921 to 6,234 s each on 32 vCPUs (AMD EPYC, Intel Xeon).", "rev-vdW-DF2 relaxation in VASP, with the learned potential PET-MAD-S choosing the steps, 7 runs (12 to 30 atoms): 556 to 1,463 s each on 16 vCPUs (AMD EPYC).", "single points in VASP, in rev-vdW-DF2, optB88-vdW, BEEF-vdW, 4 runs (70 to 146 atoms): 1,442 to 5,225 s each on 32 vCPUs (AMD EPYC, Intel Xeon).", "single points in VASP, in r²SCAN+rVV10, 6 runs (12 to 146 atoms): 696 to 6,025 s each on 32 vCPUs (AMD EPYC, Intel Xeon).", "single points in VASP, in rev-vdW-DF2, with spin, 3 runs (70 to 146 atoms): 657 to 1,530 s each on 32 vCPUs (AMD EPYC).", "single points in VASP, in rev-vdW-DF2, optB88-vdW, BEEF-vdW, 4 runs (12 to 30 atoms): 1,066 to 4,572 s each on 16 vCPUs (AMD EPYC).", "search over packings with the learned potential PET-MAD-S and D3 (146 atoms): 1,184 s on 32 vCPUs (AMD EPYC)."]}